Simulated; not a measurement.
{"series": "Local modes of N_O–v_Y in bixbyite Y₂O₃, by charge", "what_changes": "the charge", "about": "These values are gathered from the members' own records, and the series may have further members that aren't given here. A pair of members is compared in the methods that have both. The methods disagree on it if two put it in opposite orders, each by more than any stated margin, and it's otherwise too close to tell if one is within that margin. Signs are counted likewise. A percentage is null where the mean size is within the margin. Agreement between methods doesn't show that they're right.", "quantities": [{"quantity": "the harmonic wavenumber of the highest local vibrational mode of the defect's light atoms and their neighbours, in cm⁻¹", "methods_and_checks": ["Plane-wave PAW DFT in VASP, by finite displacements, in cells of 64 to 224 sites. Each method relaxes the defect itself, on one fixed lattice. A mode counts as local only outside the host's phonon bands, so a defect with none may still vibrate faster than one whose mode lies in a gap between them. Another method's value is for the mode that is highest in r²SCAN, though it may not be that method's own highest. It's r²SCAN's value times their ratio, which may be from a smaller cell or fewer k-points. A small v is a vacancy. For modes of heavier atoms, r²SCAN passed a check against 45 measured lines in semiconductors, with none in an oxide. It found no mode for one. Its harmonic values of the rest were 2.0% off on average and 9% at worst, and its changes between defects in one host were 8% off, with the right sign in 269 of the 270 that were over 3%. HSE06 was about 2% off, and PBEsol and RPBE 3 to 4% too low."], "members": [{"member": "-3", "note": "In r²SCAN it lies 1% above the host's phonon bands, but so near them that the longest longitudinal optical waves, which the cell lacks, may reach it. The light atom with the largest share is N (48%), which is nearest to Y at 2.22 Å and Y at 2.23 Å. The defect has another mode, which lies higher and above the bands, but has no value here.", "r²SCAN": 627.0, "HSE06": 629.0, "PBEsol": 607.0, "RPBE": 617.0}, {"member": "0", "note": "In r²SCAN it lies 132% above the host's phonon bands. The light atom with the largest share is N (55%), which is nearest to O at 1.26 Å and Y at 2.71 Å.", "r²SCAN": 1433.0, "HSE06": 1521.0, "PBEsol": 1444.0, "RPBE": 1410.0}, {"member": "+1", "note": "In r²SCAN it lies 71% above the host's phonon bands. The light atom with the largest share is N (56%), which is nearest to O at 1.37 Å and O at 1.38 Å.", "r²SCAN": 1061.0, "HSE06": 1126.0, "PBEsol": 1052.0, "RPBE": 1023.0}, {"member": "+2", "note": "In r²SCAN it lies 113% above the host's phonon bands. The light atom with the largest share is N (52%), which is nearest to O at 1.26 Å and O at 1.27 Å.", "r²SCAN": 1320.0, "HSE06": 1413.0, "PBEsol": 1293.0, "RPBE": 1267.0}, {"member": "+4", "note": "In r²SCAN it lies 133% above the host's phonon bands. The light atom with the largest share is N (71%), which is nearest to O at 1.24 Å and O at 1.26 Å.", "r²SCAN": 1443.0, "HSE06": 1535.0, "PBEsol": 1437.0}], "agreement": {"margin": 10.0, "all methods": {"on_each_member's_sign": {"agree": 5, "disagree": 0}, "on_each_pair's_order": {"agree": 9, "disagree": 0, "too_close_to_tell": 1}}, "HSE06 against r²SCAN": {"on_each_member's_sign": {"agree": 5, "disagree": 0}, "on_each_pair's_order": {"agree": 9, "disagree": 0, "too_close_to_tell": 1}, "mean_difference": 68.0, "mean_absolute_difference_as_percent_of_the_mean_size": 5.8, "mean_absolute_difference_in_changes_between_members_as_percent_of_their_mean_size": 10.4}, "PBEsol against r²SCAN": {"on_each_member's_sign": {"agree": 5, "disagree": 0}, "on_each_pair's_order": {"agree": 9, "disagree": 0, "too_close_to_tell": 1}, "mean_difference": -10.2, "mean_absolute_difference_as_percent_of_the_mean_size": 1.2, "mean_absolute_difference_in_changes_between_members_as_percent_of_their_mean_size": 4.5}, "RPBE against r²SCAN": {"on_each_member's_sign": {"agree": 4, "disagree": 0}, "on_each_pair's_order": {"agree": 6, "disagree": 0}, "mean_difference": -31.0, "mean_absolute_difference_as_percent_of_the_mean_size": 2.8, "mean_absolute_difference_in_changes_between_members_as_percent_of_their_mean_size": 5.4}}}]}